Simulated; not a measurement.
{"material": "perovskite SrTiO₃ with 4 Y for Sr and 4 Al for Ti in 8 formula units, with its cations in a quasi-random order, stress-free", "wanted": "its energy against competing phases", "series": ["perovskite SrTiO₃ with 4 M for Sr and 4 Al for Ti in 8 formula units, with its cations in a quasi-random order, stress-free: M changes", "perovskite SrTiO₃ with n times 1 Y for Sr and 1 Al for Ti, with its cations in a quasi-random order, stress-free: the share changes", "perovskite ATiO₃ with 4 Y for A and 4 Al for Ti in 8 formula units, with its cations in a quasi-random order, stress-free: A changes"], "method": "Plane-wave PAW DFT in VASP 6.6.1 (a patched build, r10), at 0 K and without spin, in a neutral periodic cell, Sr₄Y₄Ti₄Al₄O₂₄. It has a cutoff of 600 eV, mostly the GW potentials, a correction for Pulay stress, and 8 k-points, moved a quarter of a step off Γ. Its cations' order is the one in that cell whose pair correlations are nearest to a random alloy's. The learned potential PET-MAD searched for distortions from 34 shaken starts, and PBEsol relaxed its lowest 3 minima and went on from the lowest. As the cell repeats, its added Y and Al atoms form an endless network of sites under 4 Å apart. Each functional relaxed the atoms and the lattice itself, and went on downhill wherever a vibration at Γ was unstable, alone or with a strain, whose stiffness was taken from the learned potential. So only distortions with this cell's period were tried. Each other phase has its own search and relaxations, in a cell and on a k-mesh of its own. HSE06's energies are for the r²SCAN+rVV10 structures, as PBEsol's on a fine k-mesh plus the hybrid's change from it on a coarse one.", "definitions": "A formula unit is that of the undoped host, SrTiO₃, with its share of any added or missing atoms. Energies have no zero-point or thermal part, and no surfaces. A cell's framework is the bonds of the cations on Ti's sites, up to 1.3 times each one's mean length. The cell counts as its phase while it keeps most of the ideal framework's bonds, gains few others, and keeps roughly its shape, so it may be tilted, distorted, or rebuilt around a dopant. Coordinations are Hoppe's effective ones. Other compounds of these elements, which weren't tried, may lie lower.", "known_errors": ["These energies have no check against measurements for such oxides.", "In four cases, finer k-meshes moved these energies by up to 1.5 meV per formula unit (6% of that difference), and HSE06's by up to 4 meV (1% of that one).", "A doped cell is one arrangement, and not an average over them. So the arrangement, and the cell's shape, can decide the sign of a change, and of a trend with the share.", "The learned potential slightly favours polar forms. Of the first 135 cells that were searched again from another seed, two ended lower, by 1 and 4 meV per formula unit. "], "a_formula_unit_could_split_into": {"perovskite SrTiO₃": 0.5, "perovskite YAlO₃": 0.5}, "its energy over the compounds into which it could split, in meV per formula unit": {"r²SCAN+rVV10": 219.6, "PBEsol": 200.7, "LDA": 192.1, "HSE06": 233.4, "methods_agree_on_the_sign": "yes"}, "each_phase_in_r²SCAN+rVV10": {"perovskite": {"space_group": "P1", "a_b_c_A": [3.803, 3.791, 3.781], "volume_per_formula_unit_A3": 54.51, "mean_bond_A_and_coordination": {"Sr": [2.624, 9.7], "Y": [2.44, 8.3], "Ti": [1.945, 6.0], "Al": [1.913, 6.0]}, "framework's_bonds": {"ideal": 48, "lost": 0, "new": 0}, "largest_shift_from_an_ideal_site_A": 0.57, "HSE06_gap_eV": 4.16}, "perovskite SrTiO₃": {"space_group": "Cc", "a_b_c_A": [3.899, 3.899, 3.894], "volume_per_formula_unit_A3": 59.2, "mean_bond_A_and_coordination": {"Sr": [2.743, 11.7], "Ti": [1.949, 5.9]}, "framework's_bonds": {"ideal": 24, "lost": 0, "new": 0}, "largest_shift_from_an_ideal_site_A": 0.13, "HSE06_gap_eV": 3.49}, "perovskite YAlO₃": {"space_group": "Pnma", "a_b_c_A": [3.705, 3.705, 3.681], "volume_per_formula_unit_A3": 50.53, "mean_bond_A_and_coordination": {"Y": [2.368, 7.5], "Al": [1.902, 6.0]}, "framework's_bonds": {"ideal": 24, "lost": 0, "new": 0}, "largest_shift_from_an_ideal_site_A": 0.45, "HSE06_gap_eV": 7.38}}, "run_times": ["a search with the learned potential PET-MAD, 3 runs (20 to 40 atoms): 88 to 217 s each on 16 vCPUs (AMD EPYC, Intel Xeon).", "PBEsol relaxation in VASP, 4 runs (40 atoms): 243 to 339 s each on 32 vCPUs (AMD EPYC).", "PBEsol forces on displaced atoms in VASP, 13 runs (40 atoms): 888 to 1,664 s each on 32 vCPUs (AMD EPYC, Intel Xeon).", "r²SCAN+rVV10 relaxation in VASP (40 atoms): 1,076 s on 32 vCPUs (Intel Xeon).", "PBEsol permittivity and Born charges by perturbation theory in VASP, 2 runs (40 atoms): 940 to 1,410 s each on 32 vCPUs (AMD EPYC).", "r²SCAN+rVV10 forces on displaced atoms in VASP, 7 runs (40 atoms): 644 to 1,130 s each on 32 vCPUs (AMD EPYC, Intel Xeon).", "r²SCAN+rVV10 relaxation under constant forces in VASP, 2 runs (40 atoms): 916 to 984 s each on 32 vCPUs (AMD EPYC, Intel Xeon).", "r²SCAN+rVV10 levels on a fine mesh in VASP (40 atoms): 639 s on 32 vCPUs (Intel Xeon).", "PBEsol relaxation under constant forces in VASP, 2 runs (40 atoms): 328 to 333 s each on 32 vCPUs (AMD EPYC, Intel Xeon).", "PBEsol levels on a fine mesh in VASP, 2 runs (40 atoms): 333 to 570 s each on 32 vCPUs (AMD EPYC, Intel Xeon).", "LDA relaxation in VASP (40 atoms): 348 s on 32 vCPUs (AMD EPYC).", "LDA forces on displaced atoms in VASP, 6 runs (40 atoms): 109 to 958 s each on 32 vCPUs (AMD EPYC, Intel Xeon).", "LDA permittivity and Born charges by perturbation theory in VASP (40 atoms): 832 s on 32 vCPUs (AMD EPYC).", "LDA relaxation under constant forces in VASP, 2 runs (40 atoms): 232 to 257 s each on 32 vCPUs (AMD EPYC).", "LDA levels on a fine mesh in VASP (40 atoms): 582 s on 32 vCPUs (AMD EPYC).", "HSE06 single point in VASP, 3 runs (20 to 40 atoms): 238 to 591 s each on 32 vCPUs (AMD EPYC).", "dielectric-dependent hybrid single point in VASP (40 atoms): 706 s on 32 vCPUs (AMD EPYC).", "PBEsol relaxation in VASP, 4 runs (20 atoms): 72 to 316 s each on 16 vCPUs (AMD EPYC).", "PBEsol forces on displaced atoms in VASP, 4 runs (20 atoms): 243 to 1,289 s each on 16 vCPUs (AMD EPYC, Intel Xeon).", "r²SCAN+rVV10 relaxation in VASP, 3 runs (20 atoms): 293 to 1,237 s each on 16 vCPUs (AMD EPYC).", "PBEsol permittivity and Born charges by perturbation theory in VASP, 2 runs (20 atoms): 324 to 1,308 s each on 16 vCPUs (AMD EPYC).", "r²SCAN+rVV10 forces on displaced atoms in VASP, 5 runs (20 atoms): 353 to 840 s each on 16 vCPUs (AMD EPYC, Intel Xeon).", "LDA relaxation in VASP, 2 runs (20 atoms): 111 to 856 s each on 16 vCPUs (AMD EPYC).", "LDA forces on displaced atoms in VASP, 3 runs (20 atoms): 135 to 312 s each on 16 vCPUs (AMD EPYC, Intel Xeon).", "PBEsol levels on a fine mesh in VASP, 2 runs (20 atoms): 95 to 176 s each on 16 vCPUs (AMD EPYC)."]}